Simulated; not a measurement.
{"reaction": "Co(CH2CHCH2)(CO)3 + H2O2 → Co(OOH)(CO)3 + CH3CHCH2", "what": "Protolysis in the gas: the OOH of H2O2 takes the place of CH2CHCH2 on Co, and that leaves with its H.", "abbreviations": {"CH2CHCH2": "allyl"}, "about": "One reaction of two uncharged molecules in the gas. The first is a precursor for atomic layer or chemical vapour deposition, a fragment of one or the product of its earlier exchanges, and the other a co-reactant, etchant, by-product or radical that it may meet. Such reactions run where doses overlap, and are only analogues of those on a surface. The reaction was listed by rule, so the same pair may react faster in another way, and its molecules may never have been made. Each is taken as a monomer, though some, such as BH3 and many of Al's, dimerise. Formulas show which atoms are joined, and no multiple bonds.", "method": {"program": "PySCF 2.15.1, in Gaussian basis sets with density fitting. Elements beyond Kr have scalar-relativistic core potentials, and lighter ones no relativity.", "search": "The learned potential OrbMol-v2 searched each molecule's shapes, conformers and spins. It sought the path from random guesses with the bonds half made, and by drawing the free molecules together, and followed each saddle down on both sides. Isomers of one complex are taken to interconvert freely.", "structures": "The lowest few forms of each molecule and the lowest path's saddles were relaxed in ωB97X-D3(BJ), in def2-TZVP with def2-SVP on C and H. So were that path's intermediates, and the reactants' complex and the deepest one where the potential binds them by over 34 kJ/mol, in one whole spin. That functional also gave the harmonic vibrations (by finite differences), the dipoles, the Mayer bond orders and the Hirshfeld charges, whose free atoms are spherical, spin-restricted Hartree–Fock ones.", "energies": "Single points on those structures in def2-TZVPD, with no counterpoise correction. ωB97M-V is the main method, and each molecule has the spin that is lowest in it. Open shells are unrestricted, and so is a singlet saddle, pair's complex or molecule with a partly filled d shell, where ωB97X-D3(BJ) finds that lower. Those states were tested for stability only in that functional, from which the others start. The d⁰ molecules of Cr, Ru and Os were tested too, unless a doubt says otherwise, but are taken as open shells only where all four functionals prefer that by 8 kJ/mol or more, since exact exchange favours it. Other singlet molecules are restricted and untested. r²SCAN has no exact exchange, and usually puts barriers too low. Spin–orbit coupling is left out, but for the levels of free O, OH and halogen atoms, which are from separate first-order PBE0 runs in our DFT code.", "CCSD(T)": "On restricted Hartree–Fock orbitals with a frozen core, in def2-TZVPP, plus MP2's change on going to def2-QZVPP. It isn't extrapolated to a complete basis. Transition metals' outer s and p shells, and the d shells of Ga to Br and In to I, are correlated in these valence bases with no counterpoise correction, which overbinds their saddles and complexes (by up to 26 kJ/mol, or 39%, in a few tests in MP2).", "thermal_terms": "Ideal gases at 1 bar, of rigid rotors with unscaled harmonic vibrations, each in one conformer. The entropy of modes under about 100 cm⁻¹ is damped by Grimme's formula. All the methods share these terms.", "rates": "Transition-state theory from the free reactants over each saddle, with Eckart's tunnelling. That is in series with their meeting, as hard spheres 5 Å across, and with the products' parting, by detailed balance with such a meeting (or for a single product, with its falling apart at kT/h). They're forward rates, in the limit of high pressure, with any complex in a steady state. An error of 10 kJ/mol changes one eightfold at 300 °C. The shared entropies' error can be tenfold too, and isn't in the spread."}, "known_errors": ["Against measurements on small molecules, ωB97M-V missed three of our five marks. Its reaction enthalpies are off by 7 kJ/mol on average (8%) in 27 cases with no transition metal, which passed, and by 20 (24%) in 14 with one, which missed. Its 16 rates of abstraction are off threefold on average, which passed. Its 12 other rates are off twentyfold, and their changes between like cases by 106%, which missed. The worst are its only two of transition metals: Ti(NMe2)4 with NH3 is ten million times too slow, for no known reason, and Fe(CO)4 with H2, which changes spin, 20,000 times too fast. Its 20 activation energies are off by 7 kJ/mol (42%), which missed. In that order CCSD(T), which lacks that Ti case, is off by 6%, 16%, elevenfold, eightfold and 21%. Four more cases have no calculated rate. Nearly all the rates are of silanes and germanes, and none is of Mo, W, Ru, Rh or Ir, nor of an exchange between centres, a silylation, an addition to an oxo or a transfer of O.", "In 47 random cases with a rate, most of them small, a separate search from other random starts gave one over ten times higher in 1 (2%), by 300,000 times, and over ten times lower in 2.", "DFT refines only the potential's lowest saddle for a stage, unless that fails. "], "molecules": {"Co(CH2CHCH2)(CO)3": {"spin": "singlet", "reacting_bonds": ["Co–C 1.99 Å, order 0.48; summed over that group's 3 donor atoms, 1.93"], "charges_e": ["Co -0.02"], "dipole_D": 1.75, "symmetry_number": 1}, "H2O2": {"spin": "singlet", "reacting_bonds": ["H–O 0.97 Å, order 0.98"], "dipole_D": 1.85, "symmetry_number": 2}, "Co(OOH)(CO)3": {"spin": "triplet", "other_spins_over_it_kJ_mol": {"singlet": {"ωB97M-V": 33.1, "PW6B95-D3(BJ)": 25.9, "PBE0-D3(BJ)": 26.5, "r²SCAN-D4": 3.6}}, "reacting_bonds": ["Co–O 1.86 Å, order 0.74; summed over that group's 2 donor atoms, 0.93"], "charges_e": ["Co +0.09"], "dipole_D": 2.87, "symmetry_number": 1}, "CH3CHCH2": {"spin": "singlet", "reacting_bonds": ["H–C 1.10 Å, order 0.96"], "dipole_D": 0.39, "symmetry_number": 1}}, "reaction_enthalpy_at_298_K_kJ_mol": {"ωB97M-V": 7.7, "PW6B95-D3(BJ)": 10.9, "PBE0-D3(BJ)": 27.5, "r²SCAN-D4": 59.9, "CCSD(T)": 80.1, "range": "72.4 kJ/mol, 195% of their mean size", "signs": "agree"}, "of_which_zero_point_kJ_mol": -11.0, "reaction_entropy_at_298_K_J_mol_K": 63.7, "ωB97M-V_reaction_free_energy_at_1_bar_kJ_mol": {"100 °C": -15.8, "200 °C": -21.8, "300 °C": -27.9, "400 °C": -33.9}, "paths": [{"whole_spin": "singlet", "tries": 232, "path": "The lowest that one search found. A lower one may exist.", "another_search": "Those tries were in two searches, and the other's path is 5.5 powers of ten slower at 300 °C in ωB97M-V.", "stages": [{"saddle_between": "the reactants' complex and the products' complex, by descents on the potential, whose saddle is like this one", "imaginary_mode_cm-1": "1112i", "enthalpy_over_the_free_reactants_at_298_K_kJ_mol": {"ωB97M-V": 87.4, "PW6B95-D3(BJ)": 86.4, "PBE0-D3(BJ)": 79.6, "r²SCAN-D4": 68.3, "range": "19.1 kJ/mol, 24% of their mean size", "signs": "agree"}, "of_which_zero_point_kJ_mol": -9.2, "entropy_at_298_K_J_mol_K": -164.5, "parting": ["Co–C 2.15 Å, order 0.60; summed over that group's 3 donor atoms, 0.83", "H–O 1.18 Å, order 0.47"], "forming": ["Co–O 1.95 Å, order 0.50; summed over that group's 2 donor atoms, 0.53", "H–C 1.43 Å, order 0.48"], "charge_on_the_first_reactants_atoms_e": -0.02, "structure_Å": "Co 0.00 0.00 0.00; C -0.87 2.01 -2.53; H -1.55 2.78 -2.12; H -0.38 2.26 -3.47; C -1.17 0.67 -2.25; H -0.77 -0.10 -2.92; C -1.84 0.21 -1.09; H -2.35 -0.76 -1.18; H -2.42 0.95 -0.52; C -0.41 -1.71 -0.12; O -0.69 -2.81 -0.21; C -0.45 0.22 1.79; O -0.70 0.31 2.89; C 1.74 -0.30 -0.42; O 2.84 -0.47 -0.67; O 0.38 1.89 -0.28; H -0.02 2.07 -1.37; O -0.43 2.75 0.52; H 0.23 3.41 0.80"}], "lowest_complexes_found": [{"what": "the products' complex", "enthalpy_over_the_free_reactants_at_298_K_kJ_mol": {"ωB97M-V": -13.1, "PW6B95-D3(BJ)": -4.4, "PBE0-D3(BJ)": 2.8, "r²SCAN-D4": -6.3, "range": "15.9 kJ/mol, of values near zero", "signs": "differ"}, "entropy_at_298_K_J_mol_K": -149.8, "parting": ["Co–C 2.09 Å, order 0.58; summed over that group's 3 donor atoms, 1.15", "H–O 4.69 Å, order 0.00"], "forming": ["Co–O 1.90 Å, order 0.77; summed over that group's 2 donor atoms, 0.84", "H–C 1.10 Å, order 0.96"], "charge_on_the_first_reactants_atoms_e": 0.23}]}, {"whole_spin": "triplet", "tries": 248, "path": "The lowest found. A lower one may exist.", "stages": [{"saddle_between": "the reactants' complex and the products' complex, by descents in DFT", "imaginary_mode_cm-1": "1282i", "enthalpy_over_the_free_reactants_at_298_K_kJ_mol": {"ωB97M-V": 86.6, "PW6B95-D3(BJ)": 91.6, "PBE0-D3(BJ)": 94.7, "r²SCAN-D4": 137.0, "range": "50.4 kJ/mol, 49% of their mean size", "signs": "agree"}, "of_which_zero_point_kJ_mol": -20.7, "entropy_at_298_K_J_mol_K": -118.9, "parting": ["Co–C 2.24 Å, order 0.47; summed over that group's 3 donor atoms, 0.64", "H–O 1.21 Å, order 0.44"], "forming": ["Co–O 2.20 Å, order 0.31", "H–C 1.40 Å, order 0.53"], "charge_on_the_first_reactants_atoms_e": 0.11, "spin_on_them": 1.92, "structure_Å": "Co 0.00 0.00 0.00; C -1.25 1.30 -2.93; H -1.76 2.24 -2.66; H -1.03 1.19 -4.00; C -1.63 0.14 -2.22; H -1.46 -0.83 -2.72; C -2.06 0.07 -0.89; H -2.55 -0.85 -0.57; H -2.43 0.99 -0.42; C -0.74 -1.31 1.25; O -1.30 -2.07 1.87; C 1.30 0.87 1.22; O 2.09 1.37 1.85; C 1.14 -1.16 -1.01; O 1.78 -1.82 -1.67; O 0.17 2.82 -0.54; H 0.77 3.52 -0.84; O 0.67 1.68 -1.25; H -0.11 1.54 -2.16"}]}], "rates": {"whole_spin": "triplet", "°C": [100, 200, 300, 400], "log10_rate_constant_cm3_per_molecule_and_s": {"ωB97M-V": [-24.3, -21.9, -20.2, -19.0], "PW6B95-D3(BJ)": [-25.0, -22.4, -20.6, -19.3], "PBE0-D3(BJ)": [-25.5, -22.8, -20.9, -19.6], "r²SCAN-D4": [-31.4, -27.4, -24.8, -22.9], "range": [7.1, 5.5, 4.6, 3.9]}, "ωB97M-V_log10_chance_per_collision": [-14.9, -12.5, -10.9, -9.7], "ωB97M-V_limited_at_300_°C_by": "a saddle", "ωB97M-V_tunnelling_factor_at_the_highest_saddle": [3.4, 2.0, 1.6, 1.4]}, "doubts": ["Some of these results are doubtful; see the notes after them."], "notes_on_the_results": {"doubts": ["CCSD(T) is unsure for Co(CH2CHCH2)(CO)3, whose T1 diagnostic is 0.052.", "The rate is the triplet path's, which the reactants in their lowest spins can reach only by a change of spin. That crossing wasn't calculated, and can make it far slower.", "The singlet path, which the reactants enter with no crossing, gives a log10 rate constant of -22.5 at 300 °C in ωB97M-V, which is what would remain if they never crossed on the way in."]}, "run_times": ["search over shapes, conformers and spins, with the learned potential OrbMol-v2, 4 runs (4 to 15 atoms): 14 to 81 s each on 4 vCPUs (AMD EPYC).", "ωB97X-D3(BJ) relaxations and vibrations, and single points in four functionals, in PySCF, 2 runs (10 to 15 atoms): 2,447 to 2,497 s each on 8 vCPUs (AMD EPYC).", "ωB97X-D3(BJ) relaxations and vibrations, and single points in four functionals, in PySCF, 2 runs (4 to 9 atoms): 23 to 117 s each on 4 vCPUs (AMD EPYC).", "search for a reaction's path, with the learned potential OrbMol-v2, 6 runs (19 atoms): 408 to 1,181 s each on 16 vCPUs (AMD EPYC, Intel Xeon).", "ωB97X-D3(BJ) saddle search and vibrations, and single points in four functionals, in PySCF, 3 runs (19 atoms): 986 to 8,207 s each on 16 vCPUs (AMD EPYC, Intel Xeon).", "ωB97X-D3(BJ) relaxation of a complex, its vibrations, and single points in four functionals, in PySCF, 2 runs (19 atoms): 1,762 to 1,995 s each on 16 vCPUs (AMD EPYC).", "CCSD(T) in a triple-zeta basis, and MP2 in that and a quadruple-zeta one, in PySCF, 2 runs (10 to 15 atoms): 4,518 to 9,233 s each on 32 vCPUs (AMD EPYC).", "CCSD(T) in a triple-zeta basis, and MP2 in that and a quadruple-zeta one, in PySCF, 2 runs (4 to 9 atoms): 10 to 78 s each on 4 vCPUs (AMD EPYC, Intel Xeon)."]}